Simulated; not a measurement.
{"material": "P-4m2 Si₃Ge(210) [diamond structure (310)] on P312 SrGeTeO₆(11-20)", "family": "junctions of semiconductors and insulators", "design": {"substrate": "SrGeTeO6", "film": "Si3Ge", "fit": 1}, "method": "One abrupt interface between two stoichiometric slabs in vacuum, at 0 K, with the film strained to the substrate. Indices are on the axes of each space group's standard setting. Each crystal was relaxed beforehand in r²SCAN+rVV10 in VASP. The learned potential PET-MAD ranked its faces and endings, and with D3 chose the arrangement, and but for magnetic metals and some other magnets set the film's thinning and inner displacements and each slab's far face, which DFT holds as they are. r²SCAN+rVV10 in our DFT code (PAW, 480 eV, dipole correction) relaxed up to 6 Å on each side of the interface, and the same atoms of each slab alone, for up to three pairs of endings. The values are those of the pair with the highest work of separation less the cost of its two cuts, which is the potential's less what the bare slabs gain in DFT. Band edges are those of the unstrained bulk crystals in HSE06, plus any spin–orbit shift from r²SCAN in VASP, lined up by the atoms' potentials in each slab's middle, and followed to the interface along any field there.", "check_against_measurements": {"summary": "The valence offsets were compared with published measurements on 103 pairs, whatever face was measured, and the conduction offsets on 40, many of them derived from measured gaps. They were 0.91 and 0.93 eV off (root mean square). Half of the valence offsets were within 0.38 eV, but 19 missed by over 1 eV, and the worst by 3.9 eV. Sorted afterwards, those with a face that is said to be made neutral by a partly filled plane, or with a warning of a field, did no better than predicting no change, and those with a gap of over 6 eV were about 1.2 eV off. The work and the dipole are unchecked. About a fifth of the library was added after this comparison: most of its magnets, ordered alloys and semimetals, every crystal of over 24 atoms, and those with Pr, Nd or a noble gas.", "properties": {"valence offset": {"bar": "missed, with a mean error in a change of 0.92 eV, against a bar of 0.35 and 1.76 for predicting no change", "least_change_taken_as_resolved": "0.95 eV"}, "conduction offset": {"bar": "missed, with a mean error in a change of 0.70 eV, against a bar of 0.35 and 1.42 for predicting no change", "least_change_taken_as_resolved": "0.95 eV"}}}, "warnings": ["Under this face, Si₃Ge's ordered cell has planes with unlike shares of Si and Ge, where a random alloy's are alike. So its bare levels and the values belong to this ordering and ending, and needn't be the alloy's.", "Si₃Ge is a small ordered cell, which stands for a crystal whose mixed atoms are usually disordered. Its gap and band edges may differ from a random one's by a few tenths of an eV.", "Nothing tests how far the two crystals would react in time, or whether this interface could be grown. Other faces, endings or oxygen contents can give very different values."], "caution": "Some of these results are doubtful; see the notes after them.", "substrate": {"formula": "SrGeTeO6", "space_group": "P312", "lattice_lengths_A": [5.067, 5.067, 5.397], "face": "(11-20)", "cells_in_the_ending": 1, "outer_planes_before_relaxing": "O₂, O at 0.4 Å, SrGeTe at 1.0 Å, O at 1.6 Å", "on_the_relaxed_bare_face": "each element's outermost atom lies at a depth of 0.0 Å for O, 1.0 Å for Sr, 1.1 Å for Ge and 1.2 Å for Te", "hse06_gap_eV": 5.25, "r2scan_rvv10_gap_without_spin_orbit_coupling_eV": 4.07, "spin_orbit_coupling_included": true, "bare_ionisation_energy_eV": 8.9, "bare_electron_affinity_eV": 3.65}, "film": {"formula": "Si3Ge", "space_group": "P-4m2", "lattice_lengths_A": [3.868, 3.868, 5.496], "face": "(210)", "cells_in_the_ending": 1, "outer_planes_before_relaxing": "Si, SiGe at 0.9 Å, Si₂ at 1.7 Å, SiGe at 2.6 Å (the cut goes through a plane of Si₂, and leaves it partly filled, with Si)", "on_the_relaxed_bare_face": "each element's outermost atom lies at a depth of 0.0 Å for Ge and 0.2 Å for Si", "note": "The lattice lengths are the unstrained crystal's, and the bare levels the strained film's.", "hse06_gap_eV": 0.82, "r2scan_rvv10_gap_without_spin_orbit_coupling_eV": 0.47, "spin_orbit_coupling_included": true, "bare_ionisation_energy_eV": 5.26, "bare_electron_affinity_eV": 4.43}, "fit": "1 cell of Si₃Ge(210) on 1 of SrGeTeO₆(11-20), with [001] along [0001], in 47.4 Å² and 130 atoms; the film is strained by +1.5% and −1.8% in the plane and +0.3% along its normal", "values": {"valence_offset_eV": 3.92, "conduction_offset_eV": -0.51, "work_of_separation_J_per_m2": 2.96, "shortest_distance_across_A": 1.62, "interface_dipole_eV": 0.28, "alignment": "straddling (type I), with the lower conduction edge in Si₃Ge and the higher valence edge in Si₃Ge"}, "standard_errors": {}, "definitions": {"valence_offset_eV": "The film's valence edge less the substrate's.", "conduction_offset_eV": "The film's conduction edge less the substrate's.", "work_of_separation_J_per_m2": "The energy to part the interface into two relaxed slabs, with the film still strained.", "shortest_distance_across_A": "The shortest distance between an atom of the substrate and one of the film.", "interface_dipole_eV": "How far joining raises the film's levels against the substrate's, from where a common vacuum level puts them."}, "search": ["the learned potential PET-MAD, with D3's dispersion, relaxed 32 placings, and has a work of separation of 2.98 J/m² for this one", "SrGeTeO₆ ends, before relaxing and in one cell of its face, in O₂, O at 0.4 Å, SrGeTe at 1.0 Å, O at 1.6 Å", "Si₃Ge ends, before relaxing and in one cell of its face, in Si, SiGe at 0.9 Å, Si₂ at 1.7 Å, SiGe at 2.6 Å (the cut goes through a plane of Si₂, and leaves it partly filled, with Si)", "Si₃Ge's indices are on its ordered cell's axes, and its (210) is the (310) face of its parent diamond structure", "the far face of Si₃Ge, away from the interface, is capped with hydrogen, which the count of atoms includes"], "other_endings": [], "bonding": "shortest distance across 1.62 Å (Si–O, the film's atom first); contacts within 1.17 times their covalent radii and 0.7 Å of both atoms' shortest: Si–O 6.3 per nm² at 1.62–1.67 Å, Ge–Te 2.1 per nm² at 2.81 Å", "structure": {"cell_A": [[5.397, 0.0, 0.0], [0.0, 8.777, 0.0], [0.0, 0.0, 57.6]], "symbols": "O O O Sr Ge Te O O O O O O Sr Ge Te O O O O O O Sr Ge Te O O O O O O Sr Ge Te O O O O O O Sr Ge Te O O O O O O Sr Ge Te O O O O O O Sr Ge Te O O O O O O Sr Ge Te O O O Si Ge Si Si Si Ge Si Si Si Ge Si Si Si Ge Si Si Si Ge Si Si Si Ge Si Si Si Ge Si Si Si Ge Si Si Si Ge Si Si Si Ge Si Si Si Ge Si Si Si Ge Si Si Si Ge Si Si H H H H H H", "substrate_atoms": 72, "positions_from_the_learned_potential_A": [[3.79, 6.07, 6.74], [3.79, 2.66, 6.83], [4.37, 8.75, 7.58], [5.31, 4.23, 7.81], [3.19, 1.46, 7.85], [3.14, 7.31, 7.89], [1.93, 0.05, 7.88], [1.68, 2.54, 8.73], [1.73, 6.22, 8.72], [3.88, 1.66, 9.55], [3.92, 7.04, 9.6], [3.72, 4.4, 9.72], [0.23, 0.0, 10.06], [2.66, 5.84, 10.38], [2.65, 2.91, 10.36], [1.51, 4.41, 10.85], [1.62, 7.11, 11.29], [1.59, 1.64, 11.35], [3.7, 5.95, 11.96], [3.69, 2.79, 11.99], [3.77, 0.01, 12.3], [0.0, 4.39, 12.9], [2.7, 1.46, 12.9], [2.7, 7.31, 12.9], [1.62, 0.01, 13.51], [1.62, 2.71, 13.86], [1.62, 6.05, 13.88], [3.77, 1.66, 14.46], [3.77, 7.1, 14.48], [3.77, 4.4, 14.83], [0.0, 0.0, 15.44], [2.7, 5.85, 15.44], [2.7, 2.93, 15.44], [1.62, 4.4, 16.04], [1.62, 7.1, 16.39], [1.62, 1.66, 16.41], [3.77, 6.05, 17.0], [3.77, 2.71, 17.02], [3.77, 0.01, 17.37], [0.0, 4.39, 17.97], [2.7, 1.46, 17.97], [2.7, 7.31, 17.97], [1.62, 0.01, 18.58], [1.62, 2.71, 18.92], [1.62, 6.05, 18.95], [3.77, 1.66, 19.53], [3.77, 7.1, 19.55], [3.77, 4.4, 19.9], [0.0, 0.0, 20.5], [2.7, 5.85, 20.5], [2.7, 2.93, 20.5], [1.62, 4.4, 21.11], [1.64, 7.14, 21.46], [1.63, 1.67, 21.56], [3.8, 6.03, 22.02], [3.76, 2.78, 22.17], [3.84, 0.11, 22.46], [0.05, 4.36, 23.14], [2.7, 1.55, 23.12], [2.79, 7.36, 22.98], [1.73, 0.02, 23.73], [1.68, 2.68, 24.17], [1.66, 6.18, 24.06], [3.83, 1.57, 24.74], [3.97, 6.93, 24.45], [3.69, 4.33, 25.27], [0.03, 8.61, 25.49], [2.77, 5.86, 25.49], [2.81, 2.67, 25.95], [1.24, 5.13, 26.23], [3.45, 6.85, 26.83], [1.63, 0.4, 27.3], [2.05, 7.14, 49.79], [4.89, 4.33, 48.94], [3.62, 8.63, 48.89], [2.34, 1.56, 47.96], [0.96, 5.98, 48.06], [4.99, 7.72, 47.17], [3.61, 3.36, 47.18], [2.29, 5.1, 46.32], [0.96, 0.69, 46.28], [4.99, 2.47, 45.45], [3.59, 6.85, 45.44], [2.28, 8.6, 44.56], [0.97, 4.22, 44.58], [4.98, 5.97, 43.71], [3.6, 1.58, 43.71], [2.28, 3.34, 42.84], [0.96, 7.73, 42.84], [4.98, 0.71, 41.97], [3.6, 5.1, 41.97], [2.28, 6.85, 41.11], [0.96, 2.46, 41.11], [4.98, 4.22, 40.24], [3.6, 8.61, 40.24], [2.28, 1.58, 39.37], [0.96, 5.97, 39.37], [4.98, 7.73, 38.5], [3.6, 3.34, 38.51], [2.28, 5.1, 37.64], [0.96, 0.71, 37.64], [4.98, 2.46, 36.77], [3.6, 6.85, 36.77], [2.28, 8.61, 35.9], [0.96, 4.22, 35.9], [4.98, 5.97, 35.04], [3.6, 1.58, 35.04], [2.28, 3.34, 34.17], [0.96, 7.73, 34.17], [4.98, 0.71, 33.3], [3.6, 5.1, 33.3], [2.33, 6.88, 32.49], [0.98, 2.45, 32.41], [4.99, 4.22, 31.57], [3.61, 8.59, 31.51], [2.24, 1.51, 30.63], [0.96, 6.07, 30.82], [5.05, 7.8, 29.74], [3.6, 3.23, 29.87], [2.3, 5.04, 29.23], [0.93, 0.83, 28.69], [4.87, 2.6, 27.94], [4.06, 6.23, 28.25], [0.55, 4.77, 27.7], [1.0, 7.98, 50.44], [2.6, 6.27, 50.86], [0.22, 3.3, 49.79], [3.93, 5.02, 49.9], [4.49, 0.44, 49.95], [1.47, 2.01, 49.08]], "relaxed_positions_A": [[3.79, 6.07, 6.74], [3.79, 2.66, 6.83], [4.37, 8.75, 7.58], [5.31, 4.23, 7.81], [3.19, 1.46, 7.85], [3.14, 7.31, 7.89], [1.93, 0.05, 7.88], [1.68, 2.54, 8.73], [1.73, 6.22, 8.72], [3.88, 1.66, 9.55], [3.92, 7.04, 9.6], [3.72, 4.4, 9.72], [0.23, 0.0, 10.06], [2.66, 5.84, 10.38], [2.65, 2.91, 10.36], [1.51, 4.41, 10.85], [1.62, 7.11, 11.29], [1.59, 1.64, 11.35], [3.7, 5.95, 11.96], [3.69, 2.79, 11.99], [3.77, 0.01, 12.3], [0.0, 4.39, 12.9], [2.7, 1.46, 12.9], [2.7, 7.31, 12.9], [1.62, 0.01, 13.51], [1.62, 2.71, 13.86], [1.62, 6.05, 13.88], [3.77, 1.66, 14.46], [3.77, 7.1, 14.48], [3.77, 4.4, 14.83], [0.0, 0.0, 15.44], [2.7, 5.85, 15.44], [2.7, 2.93, 15.44], [1.62, 4.4, 16.04], [1.62, 7.1, 16.39], [1.62, 1.66, 16.41], [3.77, 6.05, 17.0], [3.77, 2.71, 17.02], [3.77, 0.01, 17.37], [0.0, 4.39, 17.97], [2.7, 1.46, 17.97], [2.7, 7.31, 17.97], [1.62, 0.01, 18.58], [1.62, 2.71, 18.92], [1.62, 6.05, 18.95], [3.77, 1.66, 19.53], [3.77, 7.1, 19.55], [3.77, 4.4, 19.9], [0.0, 0.0, 20.5], [2.7, 5.85, 20.5], [2.7, 2.93, 20.5], [1.62, 4.4, 21.11], [1.65, 7.14, 21.43], [1.64, 1.66, 21.51], [3.81, 6.05, 21.99], [3.76, 2.76, 22.14], [3.82, 0.11, 22.44], [0.03, 4.36, 23.19], [2.67, 1.56, 23.13], [2.79, 7.37, 22.95], [1.71, 0.01, 23.7], [1.67, 2.69, 24.12], [1.68, 6.17, 23.99], [3.81, 1.55, 24.74], [3.95, 6.94, 24.41], [3.66, 4.34, 25.3], [0.03, 8.57, 25.52], [2.75, 5.87, 25.47], [2.85, 2.64, 26.0], [1.17, 5.3, 26.2], [3.46, 6.88, 26.78], [1.68, 0.42, 27.28], [2.04, 7.2, 49.75], [4.88, 4.39, 48.9], [3.61, 8.68, 48.85], [2.33, 1.61, 47.93], [0.95, 6.03, 48.02], [4.98, 7.77, 47.13], [3.6, 3.41, 47.15], [2.28, 5.15, 46.29], [0.95, 0.74, 46.25], [4.98, 2.52, 45.41], [3.58, 6.9, 45.41], [2.27, 8.65, 44.52], [0.96, 4.27, 44.54], [4.97, 6.02, 43.67], [3.59, 1.64, 43.67], [2.27, 3.39, 42.81], [0.94, 7.78, 42.81], [4.97, 0.76, 41.94], [3.59, 5.15, 41.94], [2.27, 6.9, 41.07], [0.94, 2.51, 41.07], [4.97, 4.27, 40.2], [3.59, 8.66, 40.2], [2.27, 1.64, 39.34], [0.94, 6.02, 39.34], [4.97, 7.78, 38.47], [3.59, 3.39, 38.47], [2.27, 5.15, 37.6], [0.94, 0.76, 37.6], [4.97, 2.51, 36.73], [3.59, 6.9, 36.73], [2.27, 8.66, 35.87], [0.94, 4.27, 35.87], [4.97, 6.02, 35.0], [3.59, 1.64, 35.0], [2.27, 3.39, 34.13], [0.94, 7.78, 34.13], [4.97, 0.76, 33.26], [3.59, 5.15, 33.26], [2.31, 6.93, 32.45], [0.96, 2.5, 32.38], [4.98, 4.27, 31.54], [3.61, 8.64, 31.48], [2.22, 1.55, 30.6], [0.95, 6.11, 30.78], [5.03, 7.85, 29.7], [3.58, 3.27, 29.86], [2.28, 5.07, 29.2], [0.94, 0.85, 28.65], [4.89, 2.66, 27.94], [4.04, 6.27, 28.22], [0.53, 4.83, 27.67], [0.99, 8.03, 50.4], [2.59, 6.32, 50.82], [0.2, 3.35, 49.75], [3.91, 5.07, 49.86], [4.48, 0.49, 49.92], [1.45, 2.06, 49.04]], "largest_force_eV_per_A": 0.078}, "notes_on_the_results": {"warnings": ["Si₃Ge's bare levels, and so the dipole, are those of its partly filled plane, and may be far from a real surface's. So may the line-up, where the crystals hardly bond.", "The joined cell has rearranged, moving an atom of O in SrGeTeO₆ by 1.9 Å, and another search could end elsewhere.", "The crystals have begun to react or mix, and the values include that. These atoms have lost at least half of their shortest bonds to their own crystal, and are bonded to the other: 2 O of SrGeTeO₆ (from Te to Si).", "Alone, the slab of Si₃Ge has rearranged, moving an atom of Si by 1.3 Å. Its bare levels are that slab's, and the work is measured against it."]}, "run_times": ["structure search with the learned potential PET-MAD and D3 (130 atoms): 347 s on 16 vCPUs (AMD EPYC).", "r²SCAN+rVV10 potentials and edges of a bulk crystal in our DFT code, 2 runs (4 to 9 atoms): 4 to 5 s each on 16 vCPUs (AMD EPYC).", "HSE06 band edges of a bulk crystal in our DFT code, 2 runs (4 to 9 atoms): 7 to 10 s each on 16 vCPUs (AMD EPYC).", "r²SCAN+rVV10 relaxation of a slab in our DFT code, 3 runs (58 to 130 atoms): 106 to 502 s each on 16 vCPUs (Intel Xeon).", "r²SCAN+rVV10 single point of a slab in our DFT code, 3 runs (58 to 130 atoms): 38 to 180 s each on 16 vCPUs (Intel Xeon)."]}